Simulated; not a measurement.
{"formula": "Ba3GdScS6", "space_group": "R-3c", "property": "Bader charges", "method": {"name": "r²SCAN+rVV10, with Bader's analysis of the density", "program": "our DFT code", "known_error": "In our tests on over 100 crystals, our DFT code's and VASP's mean charges of an element differed by 0.01 e in the median, and by about 0.3 e at most, in perchlorates, where our DFT code's match a calculation with all the electrons."}, "notes": ["A Bader charge is not an oxidation state: in a salt it's usually smaller, and in an alloy it also counts how the atoms share the space.", "Our own script averages the atoms' charges, and gives any maximum of the density on a bond between two like atoms of a non-metal or metalloid to those atoms.", "The remaining notes are on the crystal's structure and ground state.", "The gap in r²SCAN+rVV10 is typically 20 to 30% too narrow, by our tests.", "r²SCAN+rVV10 can choose the wrong magnetic order, or give one to a crystal that really has none."], "caution": "The crystal's structure or ground state is in some doubt; see the notes after the results.", "values": {"mean_charges_e": {"Ba": 1.49, "Gd": 1.89, "Sc": 1.85, "S": -1.37}, "mean_basin_volumes_Å3": {"Ba": 26.4, "Gd": 17.8, "Sc": 9.9, "S": 30.8}}, "structure": {"cell": {"a": 12.077, "c": 13.845}, "sites": [["Ba", "18e", 0.3763, 0, 0.25], ["Gd", "6a", 0, 0, 0.25], ["Sc", "6b", 0, 0, 0], ["S", "36f", 0.0241, 0.1803, 0.3856]], "relaxed_in": "r²SCAN+rVV10", "starting_structure": "a guess, made by putting other elements into another crystal's structure, and relaxing or resizing it with learned potentials"}, "ground_state": {"method": "r²SCAN+rVV10", "program": "our DFT code", "energy_above_hull_meV_per_atom": 0, "magnetic_order": "ferromagnetic", "kind_of_order_is_decided_in_this_method": false}, "notes_on_the_results": {"notes": ["The remaining notes are on the crystal's structure and ground state.", "The magnetic order is undecided, since the lowest states are too close to rank with confidence.", "The gap depends on the order: in r²SCAN+rVV10 and on the same k-points, another state, with opposed spins and no net moment, has a gap that is 0.12 eV wider."]}, "run_times": {"this_property": ["Our DFT code, r²SCAN+rVV10 single point with Bader charges (22 atoms, 80 k-points, spin-polarised): 41 s on 16 vCPUs (Intel Xeon)."]}}